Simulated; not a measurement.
{"property": "local vibrational modes of a defect", "host": "diamond", "formula": "C", "defect": "B on a site of C paired with N on a site of C", "symbol": "B_C–N_C", "charge": "-1", "space_group_of_the_host": "Fd-3m", "series": ["Local modes of B on a site of C paired with another defect, in diamond", "Local modes of B_C–N_C in diamond, by charge", "Local modes of B_C–N_C(-1) across hosts"], "method": "Every value is calculated by DFT, and not measured, in the plane-wave PAW program VASP 6.6.1, and is in the meta-GGA r²SCAN unless it's under another method's name. The cell has 96 sites, on the lattice of r²SCAN in our DFT code, with one mean-value k-point, a cutoff of 500 eV and the PAW files B_GW, C_GW_new and N_GW_new. Its charge has a uniform background, and its forces no correction for that. Each run began with a rough one in PBEsol, from neutral atoms, whose mismatch in charge can set off a BRMIX warning there. The form and spin that it starts from were the lowest at this charge in HSE06, in a search of many sites, shapes and spins in our DFT code, on an earlier build, in which this charge is stable for some Fermi levels. That leaves out states whose carrier spreads into the host's bands. Such a search misses a lower form in about 4% of cases. r²SCAN relaxed that start, and moved each light atom (N#1 and B#2) by ±0.02 Å along three axes. The other force constants began as the perfect supercell's in r²SCAN, with guessed springs for new bonds. Those that a local mode needs were then calculated, by further moves along it, until at least 95% of it lay along calculated moves. That analysis is by our own code. To compare methods, the screened hybrid HSE06 and the GGAs PBEsol and RPBE were each set to relax the defect in that cell, and to move one light atom there along its stiffest axis. All keep that one lattice. Each method's own would change its values. There is no dispersion term, spin–orbit coupling, temperature or zero-point expansion of the lattice.", "lab_check": "For modes of heavier atoms, r²SCAN passed a check against 45 measured lines in semiconductors, with none in an oxide. It found no mode for one. Its harmonic values of the rest were 2.0% off on average and 9% at worst, and its changes between defects in one host were 8% off, with the right sign in 269 of the 270 that were over 3%. HSE06 was about 2% off, and PBEsol and RPBE 3 to 4% too low. Over both H and heavier atoms, 45 isotope shifts were 4.6% off. Most of the measured lines were read in abstracts, reviews and tables, and no mode in a gap of the host's bands was among them.", "known_error": "In 95 defects in oxides, nitrides and other crystals with wide gaps, a cell of about twice this size changed local modes by 0.5% on average and 2.6% at most, but for one that relaxed otherwise. A 2×2×2 k-mesh changed those of about 120 defects by 0.2% on average and 3% at most. Harder PAW files at 950 eV changed 115 defects' modes by 0.5% on average and 7% at most. Moving every atom changed three defects' by at most 0.2%. A mode near a band's edge can count as local in one cell and not in another, and one can be missed if it's weakly localised, above all in a gap, or if it lies mostly on a displaced neighbour. Under 1,000 cm⁻¹ HSE06's values, which come from its forces, are now and then rough. ", "definitions": "A local mode here lies outside the perfect crystal's phonon bands (over 1% above their top, or in a gap and 2.5% clear of them), and has at least 30% of its kinetic energy on the light atoms and their neighbours. The defect's other atoms may have modes of their own, which are given apart, and only where they were calculated and lie over 2% above the bands. The point group is that of the atoms within about 3 Å of the defect, to 0.05 Å. Modes that it makes degenerate are given as one, at their mean, since the cell's shape and its k-points can split them, and can lower the point group too. Wavenumbers are harmonic unless they're called anharmonic, and are for each element's commonest isotope. Whether a mode shows in infrared absorption or Raman scattering isn't calculated. A light atom's force constants and own wavenumbers are with every other atom held, along its three principal axes, and aren't lines of a spectrum. Its quartiles are those of the wavenumbers among which its kinetic energy along that axis is shared once all atoms move. Inside the host's bands these are rough, since they rest mostly on the perfect crystal's force constants, and are no sharp lines. A small v is a vacancy.", "structure_in_r²SCAN": {"shape": "One N lies on a 4-fold site of C, with 2 C at 1.45 Å and 1 B at 1.52 Å. One B lies on a 4-fold site of C, with 1 N at 1.52 Å and 3 C at 1.57 to 1.59 Å. Those two atoms are 1.52 Å apart.", "point_group": "Cs", "atoms_Å": {"N#1": "0.000 0.000 0.000", "B#2": "-0.789 0.799 1.021", "C#3": "-0.786 -0.950 -0.757", "C#4": "0.960 0.791 -0.754", "C#5": "-1.709 1.718 0.146", "C#6": "0.135 1.687 1.952", "C#7": "-1.680 -0.127 1.951", "C#8": "1.140 -1.128 1.195"}, "largest_force_left_eV/Å": 0.004}, "electrons_in_r²SCAN": {"net_spin_μB": 1, "moments_in_the_atoms'_spheres_μB": {"N#1": 0.22, "C#8": 0.42}, "least_gap_within_one_spin_at_the_k_point_eV": 2.16, "energies_of_other_net_spins_above_it_unrelaxed_eV": {"3 μB": 5.21}}, "top_of_the_host's_phonon_bands_in_r²SCAN": "1349 cm⁻¹, from the force constants of a perfect cell of 216 sites.", "local_modes": "In r²SCAN none was found about N#1 and B#2, whose motion is shared among the host's own modes, or only weakly localised.", "light_atoms_in_r²SCAN": [{"atom": "N#1", "neighbours_Å": {"C#3": 1.447, "C#4": 1.454, "B#2": 1.517}, "principal_axes": [{"axis": "0.04 -0.63 -0.78", "force_constant_eV/Å²": 47.4, "own_wavenumber_cm⁻¹": 959, "quartiles_cm⁻¹": [630, 990, 1180]}, {"axis": "0.82 0.46 -0.34", "force_constant_eV/Å²": 46.1, "own_wavenumber_cm⁻¹": 946, "quartiles_cm⁻¹": [680, 950, 1170]}, {"axis": "0.57 -0.62 0.53", "force_constant_eV/Å²": 27.8, "own_wavenumber_cm⁻¹": 735, "quartiles_cm⁻¹": [560, 670, 850]}]}, {"atom": "B#2", "neighbours_Å": {"N#1": 1.517, "C#5": 1.567, "C#6": 1.584, "C#7": 1.586}, "principal_axes": [{"axis": "0.76 0.61 0.21", "force_constant_eV/Å²": 42.6, "own_wavenumber_cm⁻¹": 1026, "quartiles_cm⁻¹": [770, 1080, 1230]}, {"axis": "-0.09 0.41 -0.91", "force_constant_eV/Å²": 41.3, "own_wavenumber_cm⁻¹": 1010, "quartiles_cm⁻¹": [750, 1050, 1220]}, {"axis": "0.64 -0.67 -0.37", "force_constant_eV/Å²": 38.1, "own_wavenumber_cm⁻¹": 970, "quartiles_cm⁻¹": [710, 1020, 1150]}]}], "own_wavenumber_of_B#2_along_its_stiffest_axis": {"by_method_cm⁻¹": {"r²SCAN": 1026, "HSE06": 1033, "PBEsol": 1011, "RPBE": 1019}, "methods'_range_as_%_of_their_mean": 2.2}, "bonds_by_method_Å": {"mean from N#1 to C#3 and C#4": {"r²SCAN": 1.451, "HSE06": 1.447, "PBEsol": 1.452, "RPBE": 1.455}, "B#2–N#1": {"r²SCAN": 1.517, "HSE06": 1.517, "PBEsol": 1.519, "RPBE": 1.519}}, "host_crystal": {"primitive_cell_Å": ["0.0000 1.7799 -1.7799", "-1.7799 -1.7799 0.0000", "0.0000 1.7799 1.7799"], "supercell_matrices": {"96 sites": [[2, 4, 4], [0, 4, 1], [-2, 0, 3]]}}, "run_times": ["r²SCAN relaxation, force constants and local modes, in VASP, in the small cell (96 atoms): 1,361 s on 16 vCPUs (AMD EPYC).", "HSE06 relaxation and displacements, in VASP, in the small cell (96 atoms): 1,157 s on 32 vCPUs (AMD EPYC).", "PBEsol relaxation and displacements, in VASP, in the small cell (96 atoms): 208 s on 16 vCPUs (AMD EPYC).", "RPBE relaxation and displacements, in VASP, in the small cell (96 atoms): 427 s on 16 vCPUs (Intel Xeon).", "r²SCAN single point at another spin, in VASP, in the small cell (96 atoms): 97 s on 16 vCPUs (AMD EPYC)."]}